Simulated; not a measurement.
{"series": "Thermal ALD on tetragonal MoSi₂(112) from MoF6", "what_changes": "the co-reactant", "about": "These values are gathered from the members' own records, and the series may have further members that aren't given here. A pair of members is compared in the methods that have both. The methods disagree on it if two put it in opposite orders, each by more than any stated margin, and it's otherwise too close to tell if one is within that margin. Signs are counted likewise. A percentage is null where the mean size is within the margin. Agreement between methods doesn't show that they're right.", "quantities": [{"quantity": "the lowest temperature at which the film grows, limited or not, in K", "methods_and_checks": ["Our own mean-field simulations of thermal ALD on one face of the film, every 25 °C from 50 to 650 °C, with rate constants from plane-wave DFT: rev-vdW-DF2's structures and vibrations, and each functional's single points. Doses are 10 Pa of the precursor for 2 s and 100 Pa of each co-reactant for 10 s. optB88-vdW is close kin to rev-vdW-DF2, and RPBE has no dispersion, which can give a molecule a false barrier to landing. The model has only the film's own surface and buries free carbon only where a quantity says so, so it can miss the decomposition that ends a real window. It assumes that by-products never return, so that an uphill cycle can run, that a dose of Si or B limits itself, and that just one layer of a compound film can react in a cycle, and mixes freely. It also assumes that H and a co-reactant's own species don't crowd the precursor's, though in DFT's layers they do. Many windows rest on that, so a note gives rev-vdW-DF2's value with shared crowding where it differs. Each cycle has its own list of steps, whose choice can change a carbon-bearing precursor's growth hundreds of times, and decide whether there is any. A full layer can jam, since a step's products need their whole size in it, which can give a false lack of growth. Growth can be very sensitive to those sizes: making one residue 7% smaller cut one cycle's a hundredfold, and giving fragments that differ only in H their own sizes, in place of one, moved some onsets by over 200 K, in several functionals alike. Growth counts as the film's where it's near its composition, the precursor doesn't go on depositing with its residues, and no one foreign solid stays favoured, with over one atom a nm² of its foreign elements on the face, through all the doses (in unlimited growth, the precursor's) of the last cycle, or of most of the last ones where they swing. One usually is after some dose, so a real film may be impure. Growth doesn't count as self-limited where a longer dose of the precursor, or of a co-reactant with Al or Zn, was found to raise the deposit steeply, to several layers. All four functionals put every checked deposition from a halide, a carbonyl or RuO4 too far uphill, by about half of its enthalpy's mean size, so a lack of growth, or etching, may be false even where they agree. This model missed our pass mark against published processes (70% of each outcome right, and temperatures within 50 K, better than guessing their median and 75% in order). So did an earlier version, whose cases guided its changes. It ran at its own doses, on flat faces, and is fitted to no case, but wasn't built blind to any. Growth counted, self-limited or not, at any temperature that the paper tried, unless one foreign solid stayed favoured. The figures are rev-vdW-DF2's. Its new cases are too few for a pass. Of 6 processes that grew the metal, it grew it in 3, but all of those are just old cases with one more dose. In 6 that grew an oxide or a nitride, it grew no metal, but nothing else either. For 7 precursors, its temperatures of decomposition were a mean 219 K from the published ones (42% of the absolute temperature; +162 K with its sign), or 120 K (23%; +40 K) if their carbon can become graphite, against 85 K for guessing their median. Many of the published ones are only upper bounds, and one is disputed. On the old cases, which are no test of the changes, it grew the metal in 19 of the 24 that did (RPBE in 4, and rev-vdW-DF2 in 2 if every adsorbate crowds every other), and wrongly in 3 of the 11 that didn't. It was off by 78 K (16%; +58 K) in 18 lowest reported temperatures of growth, against 47 K for guessing, and by 267 K (50%; +255 K) in 8 of decomposition, or 126 K (24%; +37 K) with graphite, against 86 K. Temperatures outside 50 to 650 °C count as those ends, and without graphite 9 of the 15 precursors didn't decompose below 650 °C. Most of the processes that grew the metal burn the ligands of Ru, Rh or Ir, and none confirms the model's growth from a chloride, or of a silicide or an aluminide. The model also missed our pass mark on published processes for Co, Cu, Ni, Pt, W and four nitrides, with no silicide or aluminide among them. They were listed beforehand, but the model was then changed after runs on closely related cycles, and a few weren't calculated. In rev-vdW-DF2 it grew the metal in 13 of 15 that did (7 if every adsorbate crowds every other, and 4 in RPBE), though two of those were only a Cu precursor's own decomposition. The count stayed at 13 until more of nitrogen's steps were added, which made it 14, but that came after these results had been seen, so the gain is no test. It grew the metal in just 2 of 12 more that had been set aside as poorer tests. It grew a conducting nitride in 2 of 10 that did, and only from 450 °C. Of 28 that gave an oxide, another nitride or nothing, it wrongly grew the conductor in 11 (4 with that crowding), and nothing in 14. With O₂ or O₃ as the only co-reactant, all 12 processes of Co, Cu, Ni and W really gave oxides, but it gave the metal in 7. It was off by a mean 122 K (23% of the absolute temperature; +89 K with its sign) in 11 lowest reported temperatures of growth, most of all on the nitrides, against 79 K for guessing their median. In 11 temperatures of decomposition, many only bounds and none on Cu or Ni, it was off by 264 K (51%; +264 K), or 135 K (26%; +84 K) with graphite, against 66 K. Those figures count as 650 °C the 2 that didn't grow below that, and the 7 that didn't decompose (1 with graphite)."], "members": [{"member": "Si2Cl6 and then H2", "note": "None up to 923 K in rev-vdW-DF2, r²SCAN+rVV10, optB88-vdW and RPBE. At 200 to 250 °C in rev-vdW-DF2; 300 to 325 °C in r²SCAN+rVV10; 225 to 250 °C in optB88-vdW the cycles don't settle, but swing, and their mean is given. Such swings need the model's uniform layer, and may not be real. Near or below the simulated amounts of F*, DFT's layers rebuild the face or react, so their saturation is unsure, and a real face may go on reacting."}, {"member": "Si2H6", "note": "None up to 923 K in RPBE. With shared crowding, 698 K. In rev-vdW-DF2 at 225 to 400 °C a dose converts or removes nearly all of the main solid in the one layer within reach, so with a deeper reach it might go on. Near or below the simulated amounts of F* and Si*, DFT's layers rebuild the face or react, so their saturation is unsure, and a real face may go on reacting.", "rev-vdW-DF2": 498.0, "r²SCAN+rVV10": 548.0, "optB88-vdW": 523.0}, {"member": "Si3H8", "note": "None up to 923 K in RPBE. With shared crowding, 698 K. At 200 °C in rev-vdW-DF2; 225 °C in r²SCAN+rVV10 the cycles don't settle, but swing, and their mean is given. Such swings need the model's uniform layer, and may not be real. In rev-vdW-DF2 at 200 to 400 °C a dose converts or removes nearly all of the main solid in the one layer within reach, so with a deeper reach it might go on. Near or below the simulated amounts of F* and Si*, DFT's layers rebuild the face or react, so their saturation is unsure, and a real face may go on reacting.", "rev-vdW-DF2": 498.0, "r²SCAN+rVV10": 523.0, "optB88-vdW": 473.0}, {"member": "SiCl4 and then H2", "note": "None up to 923 K in rev-vdW-DF2, r²SCAN+rVV10, optB88-vdW and RPBE. Near or below the simulated amounts of F*, DFT's layers rebuild the face or react, so their saturation is unsure, and a real face may go on reacting."}, {"member": "SiH2I2", "note": "None up to 923 K in RPBE. With shared crowding, 748 K. Near or below the simulated amounts of F*, DFT's layers rebuild the face or react, so their saturation is unsure, and a real face may go on reacting.", "rev-vdW-DF2": 798.0, "r²SCAN+rVV10": 873.0, "optB88-vdW": 798.0}, {"member": "SiH3CH3", "note": "None up to 923 K in RPBE. With shared crowding, 723 K. At 350 °C rev-vdW-DF2 favours solid SiC after SiH3CH3, by 0.69 eV an atom. The model keeps such atoms on top, for another dose to remove, so a real film may be less pure, or that solid. In rev-vdW-DF2 at 275 to 400 °C a dose converts or removes nearly all of the main solid in the one layer within reach, so with a deeper reach it might go on. Near or below the simulated amounts of CHC*, F* and Si*, DFT's layers rebuild the face or react, so their saturation is unsure, and a real face may go on reacting.", "rev-vdW-DF2": 573.0, "r²SCAN+rVV10": 598.0, "optB88-vdW": 598.0}, {"member": "SiH3Cl", "note": "None up to 923 K in RPBE. With shared crowding, 723 K. In rev-vdW-DF2 at 400 °C a dose converts or removes nearly all of the main solid in the one layer within reach, so with a deeper reach it might go on. Near or below the simulated amounts of F* and Si*, DFT's layers rebuild the face or react, so their saturation is unsure, and a real face may go on reacting.", "rev-vdW-DF2": 673.0, "r²SCAN+rVV10": 773.0, "optB88-vdW": 698.0}, {"member": "SiH3N(CH3)2", "note": "None up to 923 K in RPBE. With shared crowding, 698 K. At 200 °C in rev-vdW-DF2 the cycles don't settle, but swing, and their mean is given. Such swings need the model's uniform layer, and may not be real. In rev-vdW-DF2 at 200 to 400 °C a dose converts or removes nearly all of the main solid in the one layer within reach, so with a deeper reach it might go on. Near or below the simulated amounts of F* and Si*, DFT's layers rebuild the face or react, so their saturation is unsure, and a real face may go on reacting.", "rev-vdW-DF2": 473.0, "r²SCAN+rVV10": 498.0, "optB88-vdW": 473.0}, {"member": "SiH4", "note": "None up to 923 K in RPBE. With shared crowding, 723 K. In rev-vdW-DF2 at 250 to 400 °C a dose converts or removes nearly all of the main solid in the one layer within reach, so with a deeper reach it might go on. Near or below the simulated amounts of F* and Si*, DFT's layers rebuild the face or react, so their saturation is unsure, and a real face may go on reacting.", "rev-vdW-DF2": 573.0, "r²SCAN+rVV10": 598.0, "optB88-vdW": 598.0}, {"member": "SiH4 and then H2", "note": "None up to 923 K in RPBE. With shared crowding, 723 K. In rev-vdW-DF2 at 250 to 400 °C a dose converts or removes nearly all of the main solid in the one layer within reach, so with a deeper reach it might go on. Near or below the simulated amounts of F* and Si*, DFT's layers rebuild the face or react, so their saturation is unsure, and a real face may go on reacting.", "rev-vdW-DF2": 573.0, "r²SCAN+rVV10": 598.0, "optB88-vdW": 598.0}, {"member": "SiHCl3 and then H2", "note": "None up to 923 K in rev-vdW-DF2, r²SCAN+rVV10, optB88-vdW and RPBE. At 225 to 275 °C in rev-vdW-DF2; 225 to 250 °C in optB88-vdW the cycles don't settle, but swing, and their mean is given. Such swings need the model's uniform layer, and may not be real. Near or below the simulated amounts of F*, DFT's layers rebuild the face or react, so their saturation is unsure, and a real face may go on reacting."}], "agreement": {"margin": 25.0, "all methods": {"on_each_member's_sign": {"agree": 8, "disagree": 0}, "on_each_pair's_order": {"agree": 22, "disagree": 0, "too_close_to_tell": 6}}, "r²SCAN+rVV10 against rev-vdW-DF2": {"on_each_member's_sign": {"agree": 8, "disagree": 0}, "on_each_pair's_order": {"agree": 22, "disagree": 0, "too_close_to_tell": 6}, "mean_difference": 43.8, "mean_absolute_difference_as_percent_of_the_mean_size": 7.5, "mean_absolute_difference_in_changes_between_members_as_percent_of_their_mean_size": 25.2}, "optB88-vdW against rev-vdW-DF2": {"on_each_member's_sign": {"agree": 8, "disagree": 0}, "on_each_pair's_order": {"agree": 22, "disagree": 0, "too_close_to_tell": 6}, "mean_difference": 12.5, "mean_absolute_difference_as_percent_of_the_mean_size": 3.2, "mean_absolute_difference_in_changes_between_members_as_percent_of_their_mean_size": 16.3}}}, {"quantity": "the width of the film's window of self-limited growth up to 400 °C, in K (25 for each temperature in it)", "methods_and_checks": ["Our own mean-field simulations of thermal ALD on one face of the film, every 25 °C from 50 to 650 °C, with rate constants from plane-wave DFT: rev-vdW-DF2's structures and vibrations, and each functional's single points. Doses are 10 Pa of the precursor for 2 s and 100 Pa of each co-reactant for 10 s. optB88-vdW is close kin to rev-vdW-DF2, and RPBE has no dispersion, which can give a molecule a false barrier to landing. The model has only the film's own surface and buries free carbon only where a quantity says so, so it can miss the decomposition that ends a real window. It assumes that by-products never return, so that an uphill cycle can run, that a dose of Si or B limits itself, and that just one layer of a compound film can react in a cycle, and mixes freely. It also assumes that H and a co-reactant's own species don't crowd the precursor's, though in DFT's layers they do. Many windows rest on that, so a note gives rev-vdW-DF2's value with shared crowding where it differs. Each cycle has its own list of steps, whose choice can change a carbon-bearing precursor's growth hundreds of times, and decide whether there is any. A full layer can jam, since a step's products need their whole size in it, which can give a false lack of growth. Growth can be very sensitive to those sizes: making one residue 7% smaller cut one cycle's a hundredfold, and giving fragments that differ only in H their own sizes, in place of one, moved some onsets by over 200 K, in several functionals alike. Growth counts as the film's where it's near its composition, the precursor doesn't go on depositing with its residues, and no one foreign solid stays favoured, with over one atom a nm² of its foreign elements on the face, through all the doses (in unlimited growth, the precursor's) of the last cycle, or of most of the last ones where they swing. One usually is after some dose, so a real film may be impure. Growth doesn't count as self-limited where a longer dose of the precursor, or of a co-reactant with Al or Zn, was found to raise the deposit steeply, to several layers. All four functionals put every checked deposition from a halide, a carbonyl or RuO4 too far uphill, by about half of its enthalpy's mean size, so a lack of growth, or etching, may be false even where they agree. This model missed our pass mark against published processes (70% of each outcome right, and temperatures within 50 K, better than guessing their median and 75% in order). So did an earlier version, whose cases guided its changes. It ran at its own doses, on flat faces, and is fitted to no case, but wasn't built blind to any. Growth counted, self-limited or not, at any temperature that the paper tried, unless one foreign solid stayed favoured. The figures are rev-vdW-DF2's. Its new cases are too few for a pass. Of 6 processes that grew the metal, it grew it in 3, but all of those are just old cases with one more dose. In 6 that grew an oxide or a nitride, it grew no metal, but nothing else either. For 7 precursors, its temperatures of decomposition were a mean 219 K from the published ones (42% of the absolute temperature; +162 K with its sign), or 120 K (23%; +40 K) if their carbon can become graphite, against 85 K for guessing their median. Many of the published ones are only upper bounds, and one is disputed. On the old cases, which are no test of the changes, it grew the metal in 19 of the 24 that did (RPBE in 4, and rev-vdW-DF2 in 2 if every adsorbate crowds every other), and wrongly in 3 of the 11 that didn't. It was off by 78 K (16%; +58 K) in 18 lowest reported temperatures of growth, against 47 K for guessing, and by 267 K (50%; +255 K) in 8 of decomposition, or 126 K (24%; +37 K) with graphite, against 86 K. Temperatures outside 50 to 650 °C count as those ends, and without graphite 9 of the 15 precursors didn't decompose below 650 °C. Most of the processes that grew the metal burn the ligands of Ru, Rh or Ir, and none confirms the model's growth from a chloride, or of a silicide or an aluminide. The model also missed our pass mark on published processes for Co, Cu, Ni, Pt, W and four nitrides, with no silicide or aluminide among them. They were listed beforehand, but the model was then changed after runs on closely related cycles, and a few weren't calculated. In rev-vdW-DF2 it grew the metal in 13 of 15 that did (7 if every adsorbate crowds every other, and 4 in RPBE), though two of those were only a Cu precursor's own decomposition. The count stayed at 13 until more of nitrogen's steps were added, which made it 14, but that came after these results had been seen, so the gain is no test. It grew the metal in just 2 of 12 more that had been set aside as poorer tests. It grew a conducting nitride in 2 of 10 that did, and only from 450 °C. Of 28 that gave an oxide, another nitride or nothing, it wrongly grew the conductor in 11 (4 with that crowding), and nothing in 14. With O₂ or O₃ as the only co-reactant, all 12 processes of Co, Cu, Ni and W really gave oxides, but it gave the metal in 7. It was off by a mean 122 K (23% of the absolute temperature; +89 K with its sign) in 11 lowest reported temperatures of growth, most of all on the nitrides, against 79 K for guessing their median. In 11 temperatures of decomposition, many only bounds and none on Cu or Ni, it was off by 264 K (51%; +264 K), or 135 K (26%; +84 K) with graphite, against 66 K. Those figures count as 650 °C the 2 that didn't grow below that, and the 7 that didn't decompose (1 with graphite)."], "members": [{"member": "Si2Cl6 and then H2", "note": "At 200 to 250 °C in rev-vdW-DF2; 300 to 325 °C in r²SCAN+rVV10; 225 to 250 °C in optB88-vdW the cycles don't settle, but swing, and their mean is given. Such swings need the model's uniform layer, and may not be real. Near or below the simulated amounts of F*, DFT's layers rebuild the face or react, so their saturation is unsure, and a real face may go on reacting.", "rev-vdW-DF2": 0.0, "r²SCAN+rVV10": 0.0, "optB88-vdW": 0.0, "RPBE": 0.0}, {"member": "Si2H6", "note": "With shared crowding, 0 K. In rev-vdW-DF2 at 225 to 400 °C a dose converts or removes nearly all of the main solid in the one layer within reach, so with a deeper reach it might go on. Near or below the simulated amounts of F* and Si*, DFT's layers rebuild the face or react, so their saturation is unsure, and a real face may go on reacting.", "rev-vdW-DF2": 200.0, "r²SCAN+rVV10": 150.0, "optB88-vdW": 175.0, "RPBE": 0.0}, {"member": "Si3H8", "note": "With shared crowding, 0 K. At 200 °C in rev-vdW-DF2; 225 °C in r²SCAN+rVV10 the cycles don't settle, but swing, and their mean is given. Such swings need the model's uniform layer, and may not be real. In rev-vdW-DF2 at 200 to 400 °C a dose converts or removes nearly all of the main solid in the one layer within reach, so with a deeper reach it might go on. Near or below the simulated amounts of F* and Si*, DFT's layers rebuild the face or react, so their saturation is unsure, and a real face may go on reacting.", "rev-vdW-DF2": 200.0, "r²SCAN+rVV10": 175.0, "optB88-vdW": 225.0, "RPBE": 0.0}, {"member": "SiCl4 and then H2", "note": "Near or below the simulated amounts of F*, DFT's layers rebuild the face or react, so their saturation is unsure, and a real face may go on reacting.", "rev-vdW-DF2": 0.0, "r²SCAN+rVV10": 0.0, "optB88-vdW": 0.0, "RPBE": 0.0}, {"member": "SiH2I2", "note": "Near or below the simulated amounts of F*, DFT's layers rebuild the face or react, so their saturation is unsure, and a real face may go on reacting.", "rev-vdW-DF2": 0.0, "r²SCAN+rVV10": 0.0, "optB88-vdW": 0.0, "RPBE": 0.0}, {"member": "SiH3CH3", "note": "With shared crowding, 0 K. At 350 °C rev-vdW-DF2 favours solid SiC after SiH3CH3, by 0.69 eV an atom. The model keeps such atoms on top, for another dose to remove, so a real film may be less pure, or that solid. In rev-vdW-DF2 at 275 to 400 °C a dose converts or removes nearly all of the main solid in the one layer within reach, so with a deeper reach it might go on. Near or below the simulated amounts of CHC*, F* and Si*, DFT's layers rebuild the face or react, so their saturation is unsure, and a real face may go on reacting.", "rev-vdW-DF2": 100.0, "r²SCAN+rVV10": 100.0, "optB88-vdW": 100.0, "RPBE": 0.0}, {"member": "SiH3Cl", "note": "With shared crowding, 0 K. In rev-vdW-DF2 at 400 °C a dose converts or removes nearly all of the main solid in the one layer within reach, so with a deeper reach it might go on. Near or below the simulated amounts of F* and Si*, DFT's layers rebuild the face or react, so their saturation is unsure, and a real face may go on reacting.", "rev-vdW-DF2": 25.0, "r²SCAN+rVV10": 0.0, "optB88-vdW": 0.0, "RPBE": 0.0}, {"member": "SiH3N(CH3)2", "note": "With shared crowding, 0 K. At 200 °C in rev-vdW-DF2 the cycles don't settle, but swing, and their mean is given. Such swings need the model's uniform layer, and may not be real. In rev-vdW-DF2 at 200 to 400 °C a dose converts or removes nearly all of the main solid in the one layer within reach, so with a deeper reach it might go on. Near or below the simulated amounts of F* and Si*, DFT's layers rebuild the face or react, so their saturation is unsure, and a real face may go on reacting.", "rev-vdW-DF2": 225.0, "r²SCAN+rVV10": 200.0, "optB88-vdW": 125.0, "RPBE": 0.0}, {"member": "SiH4", "note": "With shared crowding, 0 K. In rev-vdW-DF2 at 250 to 400 °C a dose converts or removes nearly all of the main solid in the one layer within reach, so with a deeper reach it might go on. Near or below the simulated amounts of F* and Si*, DFT's layers rebuild the face or react, so their saturation is unsure, and a real face may go on reacting.", "rev-vdW-DF2": 125.0, "r²SCAN+rVV10": 100.0, "optB88-vdW": 100.0, "RPBE": 0.0}, {"member": "SiH4 and then H2", "note": "With shared crowding, 0 K. In rev-vdW-DF2 at 250 to 400 °C a dose converts or removes nearly all of the main solid in the one layer within reach, so with a deeper reach it might go on. Near or below the simulated amounts of F* and Si*, DFT's layers rebuild the face or react, so their saturation is unsure, and a real face may go on reacting.", "rev-vdW-DF2": 125.0, "r²SCAN+rVV10": 100.0, "optB88-vdW": 100.0, "RPBE": 0.0}, {"member": "SiHCl3 and then H2", "note": "At 225 to 275 °C in rev-vdW-DF2; 225 to 250 °C in optB88-vdW the cycles don't settle, but swing, and their mean is given. Such swings need the model's uniform layer, and may not be real. Near or below the simulated amounts of F*, DFT's layers rebuild the face or react, so their saturation is unsure, and a real face may go on reacting.", "rev-vdW-DF2": 0.0, "r²SCAN+rVV10": 0.0, "optB88-vdW": 0.0, "RPBE": 0.0}], "agreement": {"margin": 25.0, "all methods but RPBE": {"on_each_member's_sign": {"agree": 6, "disagree": 0, "too_close_to_tell": 5}, "on_each_pair's_order": {"agree": 36, "disagree": 1, "too_close_to_tell": 18}}, "all methods": {"on_each_member's_sign": {"agree": 0, "disagree": 0, "too_close_to_tell": 11}, "on_each_pair's_order": {"agree": 0, "disagree": 1, "too_close_to_tell": 54}}, "r²SCAN+rVV10 against rev-vdW-DF2": {"on_each_member's_sign": {"agree": 6, "disagree": 0, "too_close_to_tell": 5}, "on_each_pair's_order": {"agree": 39, "disagree": 0, "too_close_to_tell": 16}, "mean_difference": -15.9, "mean_absolute_difference_as_percent_of_the_mean_size": 17.5, "mean_absolute_difference_in_changes_between_members_as_percent_of_their_mean_size": 17.4}, "optB88-vdW against rev-vdW-DF2": {"on_each_member's_sign": {"agree": 6, "disagree": 0, "too_close_to_tell": 5}, "on_each_pair's_order": {"agree": 36, "disagree": 0, "too_close_to_tell": 19}, "mean_difference": -15.9, "mean_absolute_difference_as_percent_of_the_mean_size": 22.5, "mean_absolute_difference_in_changes_between_members_as_percent_of_their_mean_size": 30.4}, "RPBE against rev-vdW-DF2": {"on_each_member's_sign": {"agree": 0, "disagree": 0, "too_close_to_tell": 11}, "on_each_pair's_order": {"agree": 0, "disagree": 0, "too_close_to_tell": 55}, "mean_difference": -90.9, "mean_absolute_difference_as_percent_of_the_mean_size": 100.0, "mean_absolute_difference_in_changes_between_members_as_percent_of_their_mean_size": 100.0}}}]}